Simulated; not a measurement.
{"material": "amorphous Si₈₆Ta₁₄ oxynitride with 22% N", "family": "silicate, aluminate and oxynitride glasses", "design": {"Al": 0, "Mg": 0, "Sr": 0, "La": 0, "Y": 0, "Sc": 0, "Ta": 14, "Ti": 0, "nitrogen": 22}, "nominal_atomic_percent": {"Si": 30.02, "Ta": 4.89, "O": 50.77, "N": 14.32}, "method": "One small cell of this glass, which a learned potential quenched from the melt. r²SCAN in the DFT code relaxed the atoms without spin, in a cell whose volume the potential had set, and HSE06 was run on the result. A gap lies between a cell's highest filled and lowest empty levels at Γ, so tail and defect states count. The formation energy is from the elements' crystals and O₂ and N₂ molecules, with no correction. The quench is many orders of magnitude faster than any real melt's, and the glass has no hydrogen or pores, so a deposited film may be denser or lighter. This composition may crystallise, unmix or lose nitrogen when it is really melted.", "check_against_measurements": "None of these values has been checked against measurements.", "atoms_in_the_cell": {"N": 12, "O": 42, "Si": 25, "Ta": 4}, "shows_crystalline_order": false, "formation_energy_ev_per_atom": -2.376, "r2scan_gap_ev": 3.275, "hse06_gap_ev": 4.266, "relaxation": {"converged": true, "steps": 17, "energy_change_ev": -0.343, "largest_force_left_ev_per_angstrom": 0.027}, "structure_from_the_learned_potential": {"cubic_cell_side_angstrom": 10.564, "positions_angstrom": {"N": [[8.075, 4.4, 8.131], [8.622, 5.934, 5.373], [8.323, 2.043, 8.785], [2.779, 10.522, 3.076], [9.764, 10.184, 9.858], [2.733, 6.32, 4.653], [3.505, 7.836, 2.799], [5.384, 3.733, 8.888], [2.951, 3.085, 8.68], [4.64, 0.816, 9.535], [0.81, 1.327, 3.885], [8.351, 7.926, 9.106]], "O": [[1.29, 1.404, 10.278], [9.613, 3.569, 3.999], [9.556, 5.822, 2.728], [2.159, 5.759, 1.874], [6.816, 6.649, 7.198], [5.712, 0.628, 5.099], [9.736, 8.274, 6.201], [9.543, 7.899, 0.98], [7.35, 8.639, 5.49], [5.194, 9.045, 3.789], [0.762, 9.38, 4.592], [4.22, 4.278, 1.306], [5.49, 8.836, 8.731], [4.044, 10.274, 7.081], [4.655, 9.895, 1.208], [1.174, 9.511, 7.334], [4.9, 3.848, 3.872], [5.635, 6.4, 4.086], [1.706, 3.85, 0.344], [8.346, 0.883, 4.358], [2.085, 7.15, 7.391], [2.826, 2.771, 2.918], [6.72, 2.572, 0.108], [0.18, 3.349, 8.847], [4.304, 7.716, 5.927], [7.337, 4.608, 3.36], [2.937, 9.108, 9.158], [7.278, 10.558, 10.293], [4.972, 2.047, 7.099], [9.772, 3.019, 6.495], [3.772, 5.333, 7.164], [7.847, 10.222, 7.72], [10.101, 0.466, 6.243], [5.152, 1.928, 2.103], [6.476, 4.441, 5.833], [3.229, 1.522, 5.261], [0.823, 7.654, 2.838], [0.413, 10.253, 1.754], [8.893, 8.139, 3.587], [6.889, 10.533, 2.348], [3.369, 5.573, 9.836], [0.594, 7.944, 9.449]], "Si": [[3.142, 6.581, 6.293], [7.033, 3.262, 9.186], [7.556, 5.294, 6.725], [8.829, 4.963, 3.899], [2.524, 1.503, 3.829], [4.329, 3.227, 2.516], [4.269, 9.92, 8.677], [4.387, 7.448, 4.281], [8.331, 0.372, 9.11], [9.847, 7.374, 2.452], [8.652, 7.655, 5.16], [9.335, 3.2, 8.035], [9.67, 8.383, 9.987], [4.008, 9.424, 2.6], [1.097, 10.279, 3.282], [0.166, 9.571, 6.1], [0.322, 0.296, 0.286], [6.053, 4.85, 4.314], [3.902, 4.606, 8.604], [2.855, 4.929, 0.704], [1.71, 8.387, 8.358], [2.21, 6.816, 3.105], [1.533, 2.924, 9.606], [4.465, 2.249, 8.632], [4.472, 0.921, 6.096]], "Ta": [[6.923, 10.15, 4.144], [9.83, 1.892, 4.937], [7.123, 8.409, 7.872], [5.88, 0.812, 0.708]]}}, "structure_relaxed_by_dft": {"cubic_cell_side_angstrom": 10.564, "positions_angstrom": {"N": [[8.065, 4.347, 8.05], [8.532, 5.931, 5.231], [8.34, 1.984, 8.715], [2.83, 0.071, 3.195], [9.793, 10.15, 9.925], [2.979, 6.206, 4.703], [3.34, 7.955, 2.968], [5.41, 3.704, 8.937], [2.963, 3.152, 8.684], [4.583, 0.831, 9.58], [0.809, 1.402, 3.903], [8.226, 7.797, 9.655]], "O": [[1.269, 1.494, 10.254], [9.56, 3.586, 3.994], [9.264, 5.675, 2.45], [2.341, 5.832, 1.86], [7.094, 6.826, 7.226], [5.584, 0.697, 5.061], [9.704, 8.2, 6.072], [10.11, 7.843, 1.04], [7.397, 8.781, 5.163], [5.209, 9.094, 3.733], [0.654, 9.365, 4.377], [4.258, 4.206, 1.269], [5.323, 8.788, 8.909], [4.028, 10.284, 7.118], [4.6, 9.934, 1.235], [1.187, 9.462, 7.085], [4.814, 3.912, 3.924], [5.66, 6.472, 3.981], [1.696, 3.963, 0.322], [8.233, 1.044, 4.295], [2.176, 7.126, 7.371], [2.821, 2.841, 2.948], [6.756, 2.501, 0.071], [0.144, 3.405, 8.862], [4.392, 7.771, 5.939], [7.204, 4.455, 3.386], [2.747, 9.21, 9.12], [7.21, 10.518, 10.186], [5.007, 2.04, 7.153], [9.859, 2.966, 6.488], [3.979, 5.403, 7.229], [7.979, 9.946, 7.835], [9.967, 0.367, 6.092], [5.148, 1.926, 2.141], [6.353, 4.642, 5.895], [3.146, 1.629, 5.399], [0.705, 7.026, 3.315], [0.575, 10.308, 1.711], [8.933, 8.017, 3.434], [6.926, 10.54, 2.258], [3.462, 5.606, 9.852], [0.454, 7.909, 9.175]], "Si": [[3.292, 6.579, 6.32], [7.054, 3.221, 9.148], [7.58, 5.371, 6.679], [8.698, 4.917, 3.771], [2.521, 1.614, 3.917], [4.342, 3.243, 2.55], [4.175, 9.933, 8.729], [4.412, 7.494, 4.295], [8.369, 0.331, 9.128], [9.915, 7.146, 2.471], [8.605, 7.657, 5.003], [9.347, 3.18, 7.994], [9.735, 8.321, 10.096], [3.964, 9.472, 2.636], [1.148, 10.405, 3.267], [0.09, 9.503, 5.919], [0.397, 0.319, 0.247], [5.979, 4.92, 4.33], [3.98, 4.634, 8.637], [2.937, 4.947, 0.696], [1.658, 8.397, 8.203], [2.269, 6.677, 3.245], [1.529, 3.024, 9.592], [4.455, 2.266, 8.672], [4.417, 0.961, 6.149]], "Ta": [[6.839, 10.269, 4.088], [9.776, 1.91, 4.909], [7.094, 8.342, 8.354], [5.885, 0.818, 0.728]]}}, "run_times": ["a learned potential's quench at 7 K/ps in LAMMPS, 4 melts to a run, 4 runs (398 to 404 atoms): 4,102 to 4,145 s each on 4 vCPUs (AMD EPYC).", "a learned potential's quench of 6 small cells in LAMMPS (83 atoms): 204 s on 4 vCPUs (AMD EPYC).", "r²SCAN relaxation, 6 runs (83 atoms): 41 to 138 s each on 16 vCPUs (Intel Xeon).", "r²SCAN single point, 6 runs (83 atoms): 7 to 20 s each on 16 vCPUs (Intel Xeon).", "HSE06 single point, 6 runs (83 atoms): 26 to 42 s each on 16 vCPUs (Intel Xeon)."]}